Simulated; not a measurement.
{"formula": "Rh4BeSi2", "space_group": "P4/mmm", "property": "orbital make-up of the electronic states", "method": {"name": "r²SCAN, with Löwdin's projections of the states", "program": "our DFT code", "known_error": "In our tests on 61 crystals, our DFT code and VASP agreed within 0.05 eV on a centre and 1 point on a share nine times in ten, but another choice of orbitals often changes a share by 10 to 60% of itself, and typically moves a centre by 0.1 eV, or by 0.3 for an early metal's d and 0.7 for a metal's p."}, "notes": ["Our DFT code projects the states on free atoms' orbitals, made orthogonal by Löwdin's method, and our own script averages over energy, so counts and shares are approximate.", "A shell's centre is the mean energy of the middle 80% of its filled states, over all its element's atoms, and its marks are the means around their 10% and 90% points. Its count includes its share of the bonds, so a formally empty shell has one too.", "Energies are from the Fermi level, and states are counted down to −12 eV, or −17 for Si 3p. A shell may have gaps between its marks, so its centre is a mean and needn't be a level. Weight in a distant band can pull a mark far out, and the centre too.", "Densities of states are of both spins, and are converged to about 5%, except beside narrow peaks and in dips. Those at the Fermi level are averaged over about 0.1 eV, so beside a steep edge they take in its tail.", "The rest of the states lies in shells that aren't named, such as most elements' outer s, or in no orbital, as between the atoms. Most metals' empty p shells aren't projected on, so their neighbours' counts and shares take in part of that weight."], "structure": {"cell": {"a": 3.984, "c": 5.615}, "sites": [["Rh", "4i", 0, 0.5, 0.2499], ["Be", "1a", 0, 0, 0], ["Si", "1b", 0, 0, 0.5], ["Si", "1c", 0.5, 0.5, 0]], "relaxed_in": "r²SCAN", "starting_structure": "a guess, made by putting other elements into another crystal's structure, and relaxing or resizing it with learned potentials"}, "values": {"filled_shells": {"Rh 4d": {"electrons_per_atom": 8.4, "centre_eV": -2.96, "lower_mark_eV": -5.6, "upper_mark_eV": -1.0}, "Si 3p": {"electrons_per_atom": 2.5, "centre_eV": -4.57, "lower_mark_eV": -6.8, "upper_mark_eV": -1.7}}, "states_at_the_fermi_level_per_eV_per_atom": 0.28, "mean_states_per_eV_per_atom_in_ranges_from_the_fermi_level": {"−1.5 to 0 eV": 0.75, "−0.3 to 0 eV": 0.32, "0 to 0.3 eV": 0.25, "0 to 1.5 eV": 0.21}, "shares_at_the_fermi_level_percent": {"Rh 4d": 67, "Si 3p": 16, "the rest": 17}, "states_at_the_fermi_level_per_eV_per_atom_of_its_element": {"Rh 4d": 0.33, "Si 3p": 0.16}}, "ground_state": {"method": "r²SCAN", "program": "our DFT code", "energy_above_hull_meV_per_atom": 0, "magnetic_order": "none"}, "notes_on_the_results": {"notes": ["Within 1.5 eV of the Fermi level the density of states, per eV and atom and averaged over about 0.1 eV, is highest (1.24) at −1.20 eV. Within 1.5 eV of the Fermi level it is lowest (0.15) at +0.85 eV."]}, "run_times": {"this_property": ["Our DFT code, r²SCAN single point with density of states (7 atoms, 567 k-points, 3,468-point k-mesh for the density of states): 43 s on 4 vCPUs (Intel Xeon)."]}}